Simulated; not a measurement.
{"material": "P4/mbm Nb₃B₂(100) on Fm-3m KH(100)", "family": "metals on semiconductors and insulators", "design": {"substrate": "KH", "film": "Nb3B2", "fit": 1}, "method": "One abrupt interface between two stoichiometric slabs in vacuum, at 0 K, with the film strained to the substrate. Indices are on the axes of each space group's standard setting. Each crystal was relaxed beforehand in r²SCAN+rVV10 in VASP. The learned potential PET-MAD ranked its faces and endings, and with D3 chose the arrangement, and but for magnetic metals and some other magnets set the film's thinning and inner displacements and each slab's far face, which DFT holds as they are. r²SCAN+rVV10 in our DFT code (PAW, 480 eV, dipole correction) relaxed up to 6 Å on each side of the interface, and the same atoms of each slab alone, for up to three pairs of endings. The values are those of the pair with the highest work of separation less the cost of its two cuts, which is the potential's less what the bare slabs gain in DFT. Band edges are those of the unstrained bulk crystals in HSE06, plus any spin–orbit shift from r²SCAN in VASP, lined up by the atoms' potentials in each slab's middle, and followed to the interface along any field there.", "check_against_measurements": {"summary": "The barriers were compared with published measurements on 249 pairs, whatever face was measured and with a pair's two barriers related by its measured gap, and were 0.45 eV off for electrons and 0.53 for holes (root mean square), with the largest misses on wide gaps. Their differences between two substrates under one metal beat predicting none, though for electrons only narrowly without the gaps of over 5 eV, but those between two metals on one substrate didn't: they were 0.44 eV off against 0.38, though 70% of those measured at 0.2 eV or more had the right sign. The works were compared with those of 62 pairs, mostly from liquid drops on ceramics or glass and then raised by 28% (the median by which the solid metals' calculated surface energies exceed their liquids' measured surface tensions), and were 0.76 J/m² too high on average, most of all on nitrides, SiC and diamond, and their differences were worse than predicting none (1.04 against 0.54 J/m²). The dipole is unchecked. Where two metals' barriers were calculated to differ by 0.65 eV or more, the measured difference was typically a third of that, so a ranking of metals is the calculation's, and may not hold in real contacts. The 25 electron barriers that were calculated at 0.6 eV or less, with 1.5 eV or more for holes, were 0.5 eV too low on average. About a fifth of the library was added after this comparison: most of its magnets, ordered alloys and semimetals, every crystal of over 24 atoms, and those with Pr, Nd or a noble gas. Eleven electron barriers with those metals, seven of them Cr's, were then 0.77 eV off, or 0.43 without Cr on BN, which was 2.2 eV too low. Three more were stopped unfinished.", "properties": {"electron barrier": {"bar": "missed, with an error in a change of substrate of 0.63 eV, against a bar of 0.40 and 1.31 for predicting no change", "least_change_taken_as_resolved": "0.65 eV"}, "hole barrier": {"bar": "missed, with an error in a change of substrate of 0.80 eV, against a bar of 0.40 and 1.71 for predicting no change", "least_change_taken_as_resolved": "0.8 eV"}}, "failed": {"a barrier's change between two metals on one substrate": "an error of 0.44 eV, against a bar of 0.40 and 0.38 for predicting no change", "work of separation": "an error in a change of 1.04 J/m², against a bar of 0.45 and 0.54 for predicting no change"}}, "known_limit": "Against measurements of liquid metals on crystals with a gap, this method's works of separation did worse than predicting no change. They are those of ideal, clean faces, and can be many times the measured ones, above all on diamond, SiC and nitrides. Our DFT code often warns that a k-mesh, which is shifted off Γ, lacks the crystal's symmetry. For 107 bulk crystals with that warning, the HSE06 gaps were within 0.1 eV of VASP's. Its effect on the slabs is untested.", "warnings": ["Nothing tests how far the two crystals would react in time, or whether this interface could be grown. Other faces, endings or oxygen contents can give very different values."], "caution": "Some of these results are doubtful; see the notes after them.", "substrate": {"formula": "KH", "space_group": "Fm-3m", "lattice_lengths_A": [5.623, 5.623, 5.623], "face": "(100)", "cells_in_the_ending": 1, "outer_planes_before_relaxing": "KH, KH at 2.8 Å", "on_the_relaxed_bare_face": "each element's outermost atom lies at a depth of 0.0 Å for K and 0.0 Å for H", "hse06_gap_eV": 4.51, "r2scan_rvv10_gap_without_spin_orbit_coupling_eV": 3.82, "spin_orbit_coupling_included": false, "bare_ionisation_energy_eV": 4.45, "bare_electron_affinity_eV": -0.05}, "film": {"formula": "Nb3B2", "space_group": "P4/mbm", "lattice_lengths_A": [6.195, 6.195, 3.289], "face": "(100)", "cells_in_the_ending": 1, "outer_planes_before_relaxing": "Nb, B at 0.5 Å, Nb at 1.1 Å, B at 1.8 Å", "on_the_relaxed_bare_face": "each element's outermost atom lies at a depth of 0.0 Å for Nb and 0.5 Å for B", "note": "The lattice lengths are the unstrained crystal's, and the bare levels the strained film's.", "bare_work_function_eV": 4.01}, "fit": "4 cells of Nb₃B₂(100) on 5 of KH(100), with [012] along [01-3], in 79.1 Å² and 150 atoms; the film is strained by +1.5% and −4.4% in the plane and +1.2% along its normal", "values": {"electron_barrier_eV": 0.73, "hole_barrier_eV": 3.77, "work_of_separation_J_per_m2": 1.18, "shortest_distance_across_A": 2.0, "interface_dipole_eV": 3.33}, "standard_errors": {}, "definitions": {"electron_barrier_eV": "The substrate's conduction edge less the Fermi level.", "hole_barrier_eV": "The Fermi level less the substrate's valence edge.", "work_of_separation_J_per_m2": "The energy to part the interface into two relaxed slabs, with the film still strained.", "shortest_distance_across_A": "The shortest distance between an atom of the substrate and one of the film.", "interface_dipole_eV": "How far joining raises the film's levels against the substrate's, from where a common vacuum level puts them."}, "search": ["the learned potential PET-MAD, with D3's dispersion, relaxed 30 placings of 3 pairs of endings, and has a work of separation of 1.24 J/m² for this one", "KH ends, before relaxing and in one cell of its face, in KH, KH at 2.8 Å", "Nb₃B₂ ends, before relaxing and in one cell of its face, in Nb, B at 0.5 Å, Nb at 1.1 Å, B at 1.8 Å"], "other_endings": ["in the same DFT with Nb₃B₂ ending in Nb, B at 0.7 Å, Nb at 1.1 Å, Nb at 2.0 Å, which ranks 0.29 J/m² behind: electron barrier 0.79 eV, hole barrier 3.72 eV, dipole +2.75 eV and work of separation 1.15 J/m², with a bare work function of 3.48 eV for Nb₃B₂ and Nb–H nearest across (its joined cell's furthest atom, of H, moved 1.83 Å; less sure, for a rearranged joined cell)"], "bonding": "shortest distance across 2.00 Å (Nb–H, the film's atom first); contacts within 1.17 times their covalent radii and 0.7 Å of both atoms' shortest: Nb–H 10.1 per nm² at 2.00–2.13 Å, B–K 5.1 per nm² at 3.00–3.19 Å, Nb–K 2.5 per nm² at 3.23–3.90 Å", "structure": {"cell_A": [[3.976, 7.953, 0.0], [-7.953, 3.976, 0.0], [0.0, 0.0, 44.8]], "symbols": "K H K H K H K H K H K H K H K H K H K H K H K H K H K H K H K H K H K H K H K H K H K H K H K H K H K H K H K H K H K H K H K H K H K H K H Nb B Nb B Nb Nb B Nb B Nb Nb B Nb B Nb Nb B Nb B Nb Nb B Nb B Nb Nb B Nb B Nb Nb B Nb B Nb Nb B Nb B Nb Nb B Nb B Nb Nb B Nb B Nb Nb B Nb B Nb Nb B Nb B Nb Nb B Nb B Nb Nb B Nb B Nb Nb B Nb B Nb Nb B Nb B Nb", "substrate_atoms": 70, "positions_from_the_learned_potential_A": [[-0.0, 7.95, 6.92], [-1.99, 5.96, 6.97], [-1.98, 5.97, 9.74], [-3.98, 7.96, 9.73], [-3.98, 3.98, 12.54], [-1.99, 5.96, 12.54], [-1.99, 5.96, 15.35], [-0.0, 3.98, 15.35], [-3.98, 3.98, 18.17], [-1.99, 5.96, 18.17], [-1.98, 5.96, 20.82], [-4.02, 3.92, 20.94], [-3.86, 4.24, 23.56], [-1.89, 5.99, 23.38], [-3.98, 3.98, 6.92], [-1.99, 9.94, 6.97], [-1.98, 9.95, 9.74], [-0.0, 0.0, 9.73], [-3.98, 7.95, 12.54], [-1.99, 9.94, 12.54], [-1.99, 9.94, 15.35], [-0.0, 7.95, 15.35], [-3.98, 7.95, 18.17], [-1.99, 9.94, 18.17], [-2.0, 9.96, 20.9], [-3.97, 8.01, 21.2], [-3.37, 8.08, 24.29], [-1.07, 10.04, 24.49], [-3.98, 7.95, 6.92], [-5.97, 5.96, 6.97], [-5.96, 5.97, 9.74], [-0.0, 3.98, 9.73], [0.0, 0.0, 12.54], [-5.96, 5.96, 12.54], [-5.96, 5.96, 15.35], [-3.98, 3.98, 15.35], [0.0, 0.0, 18.17], [-5.96, 5.96, 18.17], [-5.97, 6.01, 21.05], [3.94, 7.93, 21.33], [-7.9, 4.01, 24.45], [-5.71, 5.59, 24.56], [3.98, 7.95, 6.92], [1.98, 5.96, 6.97], [2.0, 5.97, 9.74], [-0.0, 7.96, 9.73], [0.0, 3.98, 12.54], [1.99, 5.96, 12.54], [1.99, 5.96, 15.35], [-3.98, 7.95, 15.35], [0.0, 3.98, 18.17], [1.99, 5.96, 18.17], [1.98, 5.9, 20.92], [-0.01, 3.91, 21.13], [-0.67, 3.78, 24.41], [2.07, 6.06, 25.6], [-0.0, 3.98, 6.92], [-1.99, 1.99, 6.97], [-1.98, 2.0, 9.74], [-3.98, 3.98, 9.73], [0.0, 7.95, 12.54], [-1.99, 1.99, 12.54], [-1.99, 1.99, 15.35], [3.98, 7.95, 15.35], [0.0, 7.95, 18.17], [-1.99, 1.99, 18.17], [-1.95, 1.99, 20.79], [0.09, 8.0, 20.93], [-0.09, 7.82, 23.51], [1.11, 8.96, 25.6], [-1.5, 3.23, 37.88], [2.52, 6.23, 37.36], [0.08, 5.41, 37.04], [-2.21, 4.65, 36.17], [-5.47, 8.53, 35.75], [-0.49, 3.57, 34.9], [0.69, 5.62, 34.45], [-2.91, 4.42, 33.77], [-0.56, 5.2, 33.13], [1.63, 4.27, 32.67], [-1.35, 3.28, 31.78], [2.42, 6.2, 31.32], [0.07, 5.41, 30.69], [-2.3, 4.62, 30.01], [-5.47, 8.54, 29.57], [-0.51, 3.56, 28.7], [0.72, 5.62, 28.32], [-2.92, 4.41, 27.41], [-0.48, 5.23, 27.09], [1.54, 4.28, 26.62], [3.47, 8.2, 37.88], [-4.43, 7.22, 37.36], [1.08, 2.43, 37.04], [-1.21, 1.67, 36.17], [-4.48, 5.55, 35.75], [-7.45, 4.56, 34.9], [-6.27, 6.61, 34.45], [-1.91, 1.44, 33.77], [0.43, 2.22, 33.13], [-5.33, 5.27, 32.67], [-0.36, 0.3, 31.78], [-4.54, 7.19, 31.32], [1.06, 2.42, 30.68], [-1.3, 1.65, 30.0], [-4.48, 5.55, 29.54], [-7.47, 4.56, 28.68], [-6.23, 6.62, 28.28], [-1.94, 1.46, 27.39], [0.49, 2.27, 27.06], [-5.5, 5.27, 26.5], [-3.49, 9.19, 37.88], [-3.44, 4.24, 37.36], [-5.88, 3.43, 37.04], [-4.2, 10.62, 36.17], [-3.48, 2.57, 35.75], [-2.48, 9.53, 34.9], [-5.28, 3.63, 34.45], [3.06, 6.41, 33.77], [-2.55, 11.17, 33.13], [-4.33, 2.29, 32.67], [-3.34, 9.25, 31.78], [-3.54, 4.2, 31.31], [-5.89, 3.42, 30.67], [-4.28, 10.59, 30.0], [-3.48, 2.57, 29.54], [-2.5, 9.53, 28.68], [-5.22, 3.64, 28.21], [3.05, 6.39, 27.45], [-6.48, 3.25, 27.05], [-0.58, 10.14, 26.44], [-2.5, 6.21, 37.88], [-2.45, 1.26, 37.36], [-0.91, 8.4, 37.04], [-3.2, 7.63, 36.17], [1.49, 7.54, 35.75], [-1.48, 6.55, 34.9], [-0.31, 8.6, 34.45], [-3.9, 7.4, 33.77], [-1.55, 8.18, 33.13], [0.64, 7.26, 32.67], [-2.35, 6.26, 31.78], [1.43, 9.18, 31.31], [-0.92, 8.4, 30.68], [-3.29, 7.6, 30.01], [1.5, 7.55, 29.55], [-1.49, 6.55, 28.71], [-0.27, 8.62, 28.26], [-3.9, 7.37, 27.49], [-1.49, 8.17, 27.05], [0.56, 7.2, 26.61]], "relaxed_positions_A": [[-0.0, 7.95, 6.92], [-1.99, 5.96, 6.97], [-1.98, 5.97, 9.74], [-3.98, 7.96, 9.73], [-3.98, 3.98, 12.54], [-1.99, 5.96, 12.54], [-1.99, 5.96, 15.35], [0.0, 3.98, 15.35], [-3.98, 3.98, 18.17], [-1.99, 5.96, 18.17], [-1.98, 5.96, 20.8], [-3.99, 3.93, 20.92], [-3.78, 4.23, 23.64], [-1.79, 5.94, 23.27], [-3.98, 3.98, 6.92], [-1.99, 9.94, 6.97], [-1.98, 9.95, 9.74], [-0.0, 0.0, 9.73], [-3.98, 7.95, 12.54], [-1.99, 9.94, 12.54], [-1.99, 9.94, 15.35], [0.0, 7.95, 15.35], [-3.98, 7.95, 18.17], [-1.99, 9.94, 18.17], [-1.99, 9.96, 21.02], [-3.94, 7.98, 20.96], [-3.19, 7.91, 24.44], [-1.11, 10.0, 24.47], [-3.98, 7.95, 6.92], [-5.97, 5.96, 6.97], [-5.96, 5.97, 9.74], [-0.0, 3.98, 9.73], [0.0, 0.0, 12.54], [-5.96, 5.96, 12.54], [-5.96, 5.96, 15.35], [-3.98, 3.98, 15.35], [0.0, 0.0, 18.17], [-5.96, 5.96, 18.17], [-5.95, 6.01, 21.3], [3.94, 7.92, 21.22], [-7.89, 3.79, 24.52], [-5.81, 5.3, 24.51], [3.98, 7.95, 6.92], [1.98, 5.96, 6.97], [2.0, 5.97, 9.74], [-0.0, 7.96, 9.73], [0.0, 3.98, 12.54], [1.99, 5.96, 12.54], [1.99, 5.96, 15.35], [-3.98, 7.95, 15.35], [0.0, 3.98, 18.17], [1.99, 5.96, 18.17], [2.0, 5.84, 20.97], [0.01, 3.89, 20.92], [-0.63, 3.75, 24.46], [2.03, 6.13, 25.74], [-0.0, 3.98, 6.92], [-1.99, 1.99, 6.97], [-1.98, 2.0, 9.74], [-3.98, 3.98, 9.73], [0.0, 7.95, 12.54], [-1.99, 1.99, 12.54], [-1.99, 1.99, 15.35], [3.98, 7.95, 15.35], [0.0, 7.95, 18.17], [-1.99, 1.99, 18.17], [-1.93, 1.99, 20.84], [0.09, 8.0, 20.91], [0.04, 7.72, 23.55], [1.03, 9.0, 25.7], [-1.52, 3.26, 37.93], [2.5, 6.26, 37.41], [0.06, 5.45, 37.08], [-2.23, 4.69, 36.22], [-5.49, 8.57, 35.8], [-0.51, 3.6, 34.95], [0.67, 5.65, 34.5], [-2.93, 4.45, 33.82], [-0.58, 5.24, 33.18], [1.61, 4.31, 32.72], [-1.37, 3.32, 31.83], [2.39, 6.23, 31.37], [0.04, 5.44, 30.74], [-2.32, 4.66, 30.04], [-5.49, 8.57, 29.6], [-0.56, 3.58, 28.73], [0.71, 5.66, 28.38], [-2.94, 4.46, 27.44], [-0.47, 5.26, 27.13], [1.56, 4.32, 26.67], [3.45, 8.23, 37.93], [-4.45, 7.26, 37.41], [1.06, 2.47, 37.08], [-1.23, 1.7, 36.22], [-4.5, 5.59, 35.8], [-7.47, 4.6, 34.95], [-6.29, 6.65, 34.5], [-1.93, 1.47, 33.82], [0.41, 2.25, 33.18], [-5.35, 5.3, 32.72], [-0.38, 0.33, 31.83], [-4.57, 7.22, 31.37], [1.03, 2.46, 30.72], [-1.33, 1.68, 30.02], [-4.5, 5.58, 29.57], [-7.53, 4.58, 28.7], [-6.25, 6.65, 28.33], [-1.94, 1.51, 27.43], [0.49, 2.31, 27.08], [-5.55, 5.28, 26.49], [-3.51, 9.23, 37.93], [-3.46, 4.28, 37.41], [-5.9, 3.46, 37.08], [-4.22, 10.65, 36.22], [-3.5, 2.6, 35.8], [-2.5, 9.57, 34.95], [-5.3, 3.66, 34.5], [3.04, 6.44, 33.82], [-2.57, 11.2, 33.18], [-4.35, 2.32, 32.72], [-3.36, 9.28, 31.83], [-3.57, 4.24, 31.36], [-5.92, 3.46, 30.71], [-4.31, 10.62, 30.04], [-3.49, 2.61, 29.56], [-2.55, 9.55, 28.71], [-5.21, 3.68, 28.27], [3.04, 6.43, 27.54], [-6.46, 3.29, 27.11], [-0.57, 10.17, 26.48], [-2.52, 6.25, 37.93], [-2.47, 1.29, 37.41], [-0.93, 8.43, 37.08], [-3.22, 7.67, 36.22], [1.47, 7.57, 35.8], [-1.5, 6.59, 34.95], [-0.33, 8.63, 34.5], [-3.92, 7.44, 33.82], [-1.57, 8.22, 33.18], [0.62, 7.29, 32.72], [-2.37, 6.3, 31.83], [1.4, 9.21, 31.36], [-0.95, 8.43, 30.73], [-3.31, 7.64, 30.04], [1.47, 7.58, 29.58], [-1.54, 6.57, 28.73], [-0.28, 8.67, 28.34], [-3.93, 7.4, 27.54], [-1.48, 8.22, 27.11], [0.56, 7.25, 26.68]], "largest_force_eV_per_A": 0.039}, "notes_on_the_results": {"warnings": ["The joined cell has rearranged, moving an atom of H in KH by 2.3 Å, and another search could end elsewhere.", "The crystals have begun to react or mix, and the values include that. These atoms have lost at least half of their shortest bonds to their own crystal, and are bonded to the other: 1 K of KH (from H to B) and 2 H of KH (from K to Nb)."]}, "run_times": ["structure search with the learned potential PET-MAD and D3 (150 atoms): 267 s on 16 vCPUs (AMD EPYC).", "r²SCAN+rVV10 potentials and edges of a bulk crystal in our DFT code (2 atoms): 6 s on 16 vCPUs (Intel Xeon).", "HSE06 band edges of a bulk crystal in our DFT code (2 atoms): 4 s on 16 vCPUs (AMD EPYC).", "r²SCAN+rVV10 relaxation of a slab in our DFT code, 2 runs (150 atoms): 393 to 665 s each on 16 vCPUs (AMD EPYC).", "r²SCAN+rVV10 single point of a slab in our DFT code, 5 runs (70 to 150 atoms): 31 to 367 s each on 16 vCPUs (AMD EPYC, Intel Xeon).", "r²SCAN+rVV10 relaxation of a slab in our DFT code, 3 runs (70 to 80 atoms): 26 to 128 s each on 16 vCPUs (AMD EPYC, Intel Xeon)."]}